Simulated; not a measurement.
{"formula": "MgGe2O5", "space_group": "P-1", "property": "dielectric response", "method": {"name": "r²SCAN perturbation theory, at 0 K", "program": "dft", "known_error": "In our tests against measurements, in r²SCAN, electronic permittivities of main-group and closed-shell compounds were typically 4% too high (65 crystals), and static ones under 20 were 4% off (85, mostly measured at room temperature)."}, "notes": ["The indices and the reflectance, at normal incidence, hold well below the gap and above the vibrations, and the polarisability is by Clausius and Mossotti's relation. A single permittivity is a mean over directions, and the single index and the reflectance follow from the mean electronic permittivity. The principal indices are listed lowest first, and the birefringence is their spread.", "Tensors have x along a and y in the plane of a and b, and a Born tensor is that of the atom at its site's listed position, with a row for each direction of the field. An element's sites are numbered in the structure's order.", "The listed frequencies are harmonic, at Γ and transverse, with each degenerate set given once. Stability away from Γ wasn't calculated.", "The remaining notes are on the crystal's structure and ground state.", "The gap in r²SCAN is typically 20 to 30% too narrow, by our tests."], "caution": "The crystal's structure or ground state is in some doubt; see the notes after the results.", "structure": {"cell": {"a": 5.081, "b": 5.491, "c": 6.727, "alpha": 105.87, "beta": 97.64, "gamma": 111.55}, "sites": [["Mg", "2i", 0.3628, 0.7321, 0.2604], ["Ge", "1a", 0, 0, 0], ["Ge", "1b", 0, 0, 0.5], ["Ge", "2i", 0.3083, 0.678, 0.7593], ["O", "2i", 0.0087, 0.356, 0.1507], ["O", "2i", 0.1215, 0.9542, 0.2504], ["O", "2i", 0.2847, 0.8559, 0.5776], ["O", "2i", 0.3122, 0.359, 0.6218], ["O", "2i", 0.408, 0.1965, 0.0045]], "relaxed_in": "r²SCAN", "starting_structure": "a guess, made by putting other elements into another crystal's structure, and relaxing or resizing it with learned potentials"}, "values": {"static_permittivity": 11.9, "electronic_permittivity": 3.54, "ionic_permittivity": 8.33, "refractive_index": 1.88, "principal_refractive_indices": [1.845, 1.891, 1.908], "birefringence": 0.063, "reflectance_below_the_gap": 0.094, "electronic_polarisability_Å3_per_formula_unit": 8.87, "static_permittivity_tensor": [[11.2, 0.2, -1.1], [0.2, 12.2, 0], [-1.1, 0, 12.2]], "electronic_permittivity_tensor": [[3.54, -0.09, 0.05], [-0.09, 3.48, 0.02], [0.05, 0.02, 3.6]], "born_charges_e": [{"site": "Mg", "mean": 2.23, "tensor": [[2.3, 0.06, 0.01], [0.07, 2.24, -0.05], [-0.13, -0.04, 2.15]]}, {"site": "Ge1", "mean": 4.07, "tensor": [[4.48, -0.1, -0.51], [-0.04, 3.58, -0.15], [0.54, 0.22, 4.15]]}, {"site": "Ge2", "mean": 4.27, "tensor": [[3.91, -0.45, -0.04], [-0.02, 4.47, -0.06], [0.42, 0.07, 4.44]]}, {"site": "Ge3", "mean": 3.45, "tensor": [[3.43, -0.12, 0.34], [-0.32, 3.53, 0.35], [-0.23, 0.13, 3.4]]}, {"site": "O1", "mean": -1.9, "tensor": [[-2.14, 0.1, 0.35], [0.02, -1.88, -0.29], [0.31, -0.34, -1.68]]}, {"site": "O2", "mean": -2.02, "tensor": [[-1.88, 0.07, 0.2], [0.02, -1.67, 0.49], [0.07, 0.45, -2.52]]}, {"site": "O3", "mean": -2.02, "tensor": [[-1.96, 0.41, -0.28], [0.43, -2.07, 0.39], [-0.28, 0.47, -2.03]]}, {"site": "O4", "mean": -1.97, "tensor": [[-1.67, 0.1, -0.08], [0.15, -2.54, -0.63], [-0.01, -0.62, -1.69]]}, {"site": "O5", "mean": -1.95, "tensor": [[-2.28, -0.35, -0.27], [-0.34, -1.63, -0.16], [-0.2, -0.19, -1.93]]}], "infrared_active_frequencies_cm-1": [160, 167, 198, 228, 244, 261, 286, 302, 321, 335, 341, 355, 389, 425, 451, 491, 530, 540, 603, 683, 715, 757, 778, 820], "permittivity_that_each_adds": [0.97, 0.94, 0.13, 0.45, 0.37, 0.38, 0.45, 0.25, 0.26, 0.78, 0.5, 0.26, 0.42, 0.19, 0.66, 0.03, 0.22, 0.2, 0.18, 0.28, 0.2, 0.15, 0.0, 0.04], "other_optical_frequencies_cm-1": [146, 170, 174, 198, 290, 313, 325, 336, 375, 394, 415, 449, 509, 526, 535, 574, 665, 690, 748, 787, 858], "highest_polar_longitudinal_frequency_cm-1": 873}, "ground_state": {"method": "r²SCAN", "program": "dft", "energy_above_hull_meV_per_atom": 33, "magnetic_order": "none"}, "notes_on_the_results": {"notes": ["Of the 8.33 that the ions add to the mean permittivity, 0.97 comes from the vibration at 160 cm⁻¹ (kinetic energy 59% Ge, 30% O and 11% Mg), 0.94 from that at 167 cm⁻¹ (54% Mg and 36% Ge) and 0.78 from that at 335 cm⁻¹ (48% Ge and 43% O). The polar vibrations' mean frequency, weighted by what each adds and taken over inverse squares, is 253 cm⁻¹.", "The lowest optical vibration's kinetic energy is 49% Ge, 26% Mg and 25% O, and the highest one's 94% O.", "The structure's symmetry forbids piezoelectricity.", "The remaining notes are on the crystal's structure and ground state.", "Learned potentials relaxed some other structures of this formula and put them higher, and DFT didn't calculate them, so one may still be lower."]}, "run_times": {"this_property": ["r²SCAN DFPT Γ-point phonons, permittivity and Born charges with their ground state (16 atoms, 60 k-points, 60-point k-mesh for the density and further k-points of its own for the field's response): 37 s on 16 vCPUs (AMD EPYC)."]}}